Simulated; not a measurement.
{"material": "P4₂/nmc Zn₃P₂(001) on P-4m2 InGaP₂(001) [zincblende (100)]", "family": "junctions of semiconductors and insulators", "design": {"substrate": "InGaP2", "film": "Zn3P2", "fit": 1}, "method": "One abrupt interface between two stoichiometric slabs in vacuum, at 0 K, with the film strained to the substrate. Indices are on the axes of each space group's standard setting. Each crystal was relaxed beforehand in r²SCAN+rVV10 in VASP. The learned potential PET-MAD ranked its faces and endings, and with D3 chose the arrangement, and but for magnetic metals and some other magnets set the film's thinning and inner displacements and each slab's far face, which DFT holds as they are. r²SCAN+rVV10 in our DFT code (PAW, 480 eV, dipole correction) relaxed up to 6 Å on each side of the interface, and the same atoms of each slab alone, for up to three pairs of endings. The values are those of the pair with the highest work of separation less the cost of its two cuts, which is the potential's less what the bare slabs gain in DFT. Band edges are those of the unstrained bulk crystals in HSE06, plus any spin–orbit shift from r²SCAN in VASP, lined up by the atoms' potentials in each slab's middle, and followed to the interface along any field there.", "check_against_measurements": {"summary": "The valence offsets were compared with published measurements on 103 pairs, whatever face was measured, and the conduction offsets on 40, many of them derived from measured gaps. They were 0.91 and 0.93 eV off (root mean square). Half of the valence offsets were within 0.38 eV, but 19 missed by over 1 eV, and the worst by 3.9 eV. Sorted afterwards, those with a face that is said to be made neutral by a partly filled plane, or with a warning of a field, did no better than predicting no change, and those with a gap of over 6 eV were about 1.2 eV off. The work and the dipole are unchecked. About a fifth of the library was added after this comparison: most of its magnets, ordered alloys and semimetals, every crystal of over 24 atoms, and those with Pr, Nd or a noble gas.", "properties": {"valence offset": {"bar": "missed, with a mean error in a change of 0.92 eV, against a bar of 0.35 and 1.76 for predicting no change", "least_change_taken_as_resolved": "0.95 eV"}, "conduction offset": {"bar": "missed, with a mean error in a change of 0.70 eV, against a bar of 0.35 and 1.42 for predicting no change", "least_change_taken_as_resolved": "0.95 eV"}}}, "warnings": ["Under this face, InGaP₂'s ordered cell has planes with unlike shares of In and Ga, where a random alloy's are alike. So its bare levels and the values belong to this ordering and ending, and needn't be the alloy's.", "InGaP₂ is a small ordered cell, which stands for a crystal whose mixed atoms are usually disordered. Its gap and band edges may differ from a random one's by a few tenths of an eV.", "Only those faces of Zn₃P₂ that have small cells were tried, so it may have one of lower energy.", "Nothing tests how far the two crystals would react in time, or whether this interface could be grown. Other faces, endings or oxygen contents can give very different values."], "caution": "Some of these results are doubtful; see the notes after them.", "substrate": {"formula": "InGaP2", "space_group": "P-4m2", "lattice_lengths_A": [3.985, 3.985, 5.709], "face": "(001)", "cells_in_the_ending": 2, "outer_planes_before_relaxing": "Ga, P₂ at 1.3 Å, In₂ at 2.9 Å", "on_the_relaxed_bare_face": "each element's outermost atom lies at a depth of 0.0 Å for Ga, 0.1 Å for P and 1.7 Å for In", "hse06_gap_eV": 1.78, "r2scan_rvv10_gap_without_spin_orbit_coupling_eV": 1.39, "spin_orbit_coupling_included": true, "bare_ionisation_energy_eV": 5.33, "bare_electron_affinity_eV": 3.55}, "film": {"formula": "Zn3P2", "space_group": "P4_2/nmc", "lattice_lengths_A": [7.996, 7.996, 11.306], "face": "(001)", "cells_in_the_ending": 1, "outer_planes_before_relaxing": "Zn₂, P₂ at 1.2 Å, Zn₄ at 2.7 Å (the cut goes through a plane of P₄, and leaves it partly filled, with P₂)", "on_the_relaxed_bare_face": "each element's outermost atom lies at a depth of 0.0 Å for P and 0.2 Å for Zn", "note": "The lattice lengths are the unstrained crystal's, and the bare levels the strained film's.", "hse06_gap_eV": 1.17, "r2scan_rvv10_gap_without_spin_orbit_coupling_eV": 0.67, "spin_orbit_coupling_included": true, "bare_ionisation_energy_eV": 4.64, "bare_electron_affinity_eV": 3.47}, "fit": "1 cell of Zn₃P₂(001) on 4 of InGaP₂(001), with [010] along [010], in 63.5 Å² and 144 atoms; the film is strained by −0.3% and −0.3% in the plane and +0.4% along its normal", "values": {"valence_offset_eV": 0.65, "conduction_offset_eV": 0.04, "work_of_separation_J_per_m2": 0.8, "shortest_distance_across_A": 2.4, "interface_dipole_eV": -0.04, "alignment": "between types I and II, as the two conduction edges are nearly level"}, "standard_errors": {"work_of_separation_J_per_m2": 0.03, "valence_offset_eV": 0.3, "conduction_offset_eV": 0.3, "interface_dipole_eV": 0.08, "shortest_distance_across_A": 0.04}, "definitions": {"valence_offset_eV": "The film's valence edge less the substrate's.", "conduction_offset_eV": "The film's conduction edge less the substrate's.", "work_of_separation_J_per_m2": "The energy to part the interface into two relaxed slabs, with the film still strained.", "shortest_distance_across_A": "The shortest distance between an atom of the substrate and one of the film.", "interface_dipole_eV": "How far joining raises the film's levels against the substrate's, from where a common vacuum level puts them.", "standard_errors": "Rough allowances for tied endings, a field in a slab, charge in r²SCAN's bands or a semimetal's gap on the k-mesh. They aren't statistical, and leave out the method's own error."}, "search": ["the learned potential PET-MAD, with D3's dispersion, relaxed 64 placings of 4 pairs of endings, and has a work of separation of 0.87 J/m² for this one", "InGaP₂(001) is made neutral by a partly filled outer plane, and ends, before relaxing and in 2 cells of its face, in Ga, P₂ at 1.3 Å, In₂ at 2.9 Å", "Zn₃P₂ ends, before relaxing and in one cell of its face, in Zn₂, P₂ at 1.2 Å, Zn₄ at 2.7 Å (the cut goes through a plane of P₄, and leaves it partly filled, with P₂)", "InGaP₂'s indices are on its ordered cell's axes, and its (001) is the (100) face of its parent zincblende"], "other_endings": ["in the same DFT with InGaP₂ ending in In, P₂ at 1.5 Å, Ga₂ at 2.9 Å, which ranks 0.02 J/m² behind: valence offset +0.05 eV, conduction offset −0.56 eV, dipole −0.20 eV and work of separation 0.85 J/m², with a bare ionisation energy of 4.90 eV for InGaP₂ and Zn–P nearest across (its joined cell's furthest atom, of Zn, moved 2.16 Å; less sure, for next to no gap in the joined cell, a rearranged joined cell and a rearranged bare slab)", "in the same DFT with InGaP₂ ending in In, P₂ at 1.5 Å, Ga₂ at 2.9 Å and Zn₃P₂ ending in P₂, Zn₂ at 1.2 Å, Zn₄ at 1.6 Å, P₄ at 2.9 Å (the cut goes through a plane of P₄, and leaves it partly filled, with P₂), which ranks 0.13 J/m² behind: valence offset +0.65 eV, conduction offset +0.04 eV, dipole +0.41 eV and work of separation 0.71 J/m², with a bare ionisation energy of 4.90 eV for InGaP₂, a bare ionisation energy of 4.65 eV for Zn₃P₂ and P–P nearest across (its joined cell's furthest atom, of Zn, moved 1.83 Å; less sure, for a rearranged joined cell, a rearranged bare slab and the start of a reaction or of mixing)", "another pair of endings ties with the first, in this ranking or in the potential's alone, so its values could have come first"], "bonding": "shortest distance across 2.40 Å (Zn–P, the film's atom first); contacts within 1.17 times their covalent radii and 0.7 Å of both atoms' shortest: Zn–P 4.7 per nm² at 2.40–2.45 Å, P–Ga 3.1 per nm² at 2.42–2.45 Å, Zn–Ga 1.6 per nm² at 2.65 Å", "structure": {"cell_A": [[0.0, 7.969, 0.0], [-7.969, 0.0, 0.0], [0.0, 0.0, 60.48]], "symbols": "Ga P P In In P P Ga Ga P P In In P P Ga Ga P P In In P P Ga Ga P P In In P P Ga Ga P P In In P P Ga Ga P P In In P P Ga Ga P P In In P P Ga Ga P P In In P P Ga Zn Zn P P Zn Zn Zn Zn P P P P Zn Zn Zn Zn Zn Zn P P P P Zn Zn Zn Zn Zn Zn P P P P Zn Zn Zn Zn Zn Zn P P P P Zn Zn Zn Zn Zn Zn P P P P Zn Zn Zn Zn Zn Zn P P P P Zn Zn Zn Zn Zn Zn P P P P Zn Zn Zn Zn P P Zn Zn", "substrate_atoms": 64, "positions_from_the_learned_potential_A": [[-1.99, 5.98, 7.17], [-5.98, 4.18, 7.25], [-1.99, 3.79, 7.25], [-0.0, 7.97, 8.89], [-0.0, 3.98, 8.89], [-7.97, 5.97, 10.45], [-0.0, 1.99, 10.45], [-1.99, 5.98, 11.75], [-1.99, 1.99, 11.75], [-5.98, 3.98, 13.06], [-1.99, 3.98, 13.06], [0.0, 0.0, 14.6], [0.0, 3.98, 14.6], [0.0, 5.98, 16.15], [0.0, 1.99, 16.15], [-1.99, 5.98, 17.46], [-1.99, 1.99, 17.46], [-5.98, 3.98, 18.77], [-1.99, 3.98, 18.77], [0.0, 0.0, 20.31], [0.0, 3.98, 20.31], [0.0, 5.98, 21.86], [0.0, 1.99, 21.86], [-1.99, 5.98, 23.17], [-1.99, 1.99, 23.17], [-6.0, 3.99, 24.49], [-1.99, 3.99, 24.47], [-0.03, 7.88, 26.03], [-0.02, 4.08, 26.05], [-7.9, 5.99, 27.72], [-0.01, 1.99, 27.54], [-2.15, 1.97, 27.99], [-5.98, 1.99, 7.17], [-1.99, 0.19, 7.25], [-5.98, 7.78, 7.25], [-3.99, 3.98, 8.89], [-3.99, 7.97, 8.89], [-3.98, 1.99, 10.45], [-3.99, 5.97, 10.45], [-5.98, 1.99, 11.75], [-5.98, 5.98, 11.75], [-1.99, 0.0, 13.06], [-5.98, 0.0, 13.06], [-3.98, 3.98, 14.6], [-3.98, 0.0, 14.6], [-3.98, 1.99, 16.15], [-3.98, 5.98, 16.15], [-5.98, 1.99, 17.46], [-5.98, 5.98, 17.46], [-1.99, 0.0, 18.77], [-5.98, 0.0, 18.77], [-3.98, 3.98, 20.31], [-3.98, 0.0, 20.31], [-3.98, 1.99, 21.86], [-3.98, 5.98, 21.86], [-5.98, 1.99, 23.17], [-5.98, 5.98, 23.17], [-1.99, 7.96, 24.45], [-6.0, 7.96, 24.48], [-3.99, 4.13, 25.99], [-3.99, 7.81, 25.97], [-4.25, 1.98, 27.43], [-3.55, 5.99, 27.62], [-5.65, 5.99, 28.5], [-2.03, 5.93, 53.31], [-2.03, 2.05, 53.31], [-1.96, 0.01, 52.66], [-2.01, 3.99, 52.38], [-3.59, 0.01, 50.96], [-0.36, 7.97, 50.95], [-0.37, 3.98, 50.67], [-3.63, 3.98, 50.65], [-7.92, 1.93, 49.77], [-4.03, 1.92, 49.77], [-4.01, 6.05, 49.78], [-7.91, 6.04, 49.78], [-1.98, 5.77, 48.53], [-1.99, 2.19, 48.53], [-5.97, 2.26, 48.49], [-5.96, 5.7, 48.51], [-7.94, 7.96, 48.06], [-4.01, 7.96, 48.06], [-1.99, 7.97, 46.99], [-1.99, 3.98, 46.97], [-5.97, 7.97, 46.9], [-5.97, 3.98, 46.88], [-0.02, 3.98, 45.76], [-3.95, 3.98, 45.76], [-1.99, 1.73, 45.41], [-1.99, 6.24, 45.41], [-5.97, 6.24, 45.31], [-5.97, 1.73, 45.31], [-0.03, 2.02, 44.1], [-3.95, 2.02, 44.1], [-3.95, 5.95, 44.1], [-0.03, 5.95, 44.1], [-7.7, 7.97, 42.89], [-4.24, 7.97, 42.89], [-4.24, 3.98, 42.78], [-7.71, 3.98, 42.78], [-1.99, 5.95, 42.43], [-1.99, 2.02, 42.43], [-1.99, 7.97, 41.31], [-5.97, 7.97, 41.3], [-1.99, 3.98, 41.22], [-5.97, 3.98, 41.21], [-5.97, 6.0, 40.08], [-5.97, 1.97, 40.08], [-3.72, 7.97, 39.73], [-0.26, 7.97, 39.73], [-0.26, 3.98, 39.63], [-3.72, 3.98, 39.63], [-7.93, 1.96, 38.42], [-4.01, 1.96, 38.42], [-4.01, 6.01, 38.42], [-7.93, 6.01, 38.42], [-1.99, 5.72, 37.21], [-1.99, 2.25, 37.21], [-5.97, 2.25, 37.11], [-5.97, 5.72, 37.11], [-7.94, 7.97, 36.76], [-4.01, 7.97, 36.76], [-1.99, 7.97, 35.64], [-1.99, 3.99, 35.65], [-5.98, 7.93, 35.54], [-5.95, 4.0, 35.56], [-0.02, 3.88, 34.51], [-3.94, 3.96, 34.42], [-2.01, 1.66, 33.99], [-2.02, 6.25, 34.05], [-5.98, 6.18, 33.93], [-5.91, 1.75, 34.0], [-0.01, 2.03, 32.84], [-3.92, 2.03, 32.73], [-3.92, 5.91, 32.78], [-0.11, 5.94, 32.71], [-7.5, 0.06, 31.82], [-4.4, 7.93, 31.8], [-4.36, 3.99, 31.59], [-7.53, 3.9, 31.63], [-5.95, 7.87, 30.09], [-5.95, 4.06, 29.96], [-7.69, 6.0, 30.15], [-6.11, 1.95, 29.01]], "relaxed_positions_A": [[-1.99, 5.98, 7.17], [-5.98, 4.18, 7.25], [-1.99, 3.79, 7.25], [-0.0, 7.97, 8.89], [-0.0, 3.98, 8.89], [-7.97, 5.97, 10.45], [-0.0, 1.99, 10.45], [-1.99, 5.98, 11.75], [-1.99, 1.99, 11.75], [-5.98, 3.98, 13.06], [-1.99, 3.98, 13.06], [0.0, 0.0, 14.6], [0.0, 3.98, 14.6], [0.0, 5.98, 16.15], [0.0, 1.99, 16.15], [-1.99, 5.98, 17.46], [-1.99, 1.99, 17.46], [-5.98, 3.98, 18.77], [-1.99, 3.98, 18.77], [0.0, 0.0, 20.31], [0.0, 3.98, 20.31], [0.0, 5.98, 21.86], [0.0, 1.99, 21.86], [-1.99, 5.98, 23.17], [-1.99, 1.99, 23.17], [-6.0, 3.99, 24.5], [-1.99, 3.99, 24.46], [-0.04, 7.87, 26.05], [-0.04, 4.09, 26.06], [-7.86, 5.99, 27.73], [0.01, 1.99, 27.53], [-2.14, 1.98, 27.98], [-5.98, 1.99, 7.17], [-1.99, 0.19, 7.25], [-5.98, 7.78, 7.25], [-3.99, 3.98, 8.89], [-3.99, 7.97, 8.89], [-3.98, 1.99, 10.45], [-3.99, 5.97, 10.45], [-5.98, 1.99, 11.75], [-5.98, 5.98, 11.75], [-1.99, 0.0, 13.06], [-5.98, 0.0, 13.06], [-3.98, 3.98, 14.6], [-3.98, 0.0, 14.6], [-3.98, 1.99, 16.15], [-3.98, 5.98, 16.15], [-5.98, 1.99, 17.46], [-5.98, 5.98, 17.46], [-1.99, 0.0, 18.77], [-5.98, 0.0, 18.77], [-3.98, 3.98, 20.31], [-3.98, 0.0, 20.31], [-3.98, 1.99, 21.86], [-3.98, 5.98, 21.86], [-5.98, 1.99, 23.17], [-5.98, 5.98, 23.17], [-1.99, 7.97, 24.46], [-6.0, 7.96, 24.49], [-3.98, 4.14, 26.01], [-3.98, 7.81, 26.0], [-4.26, 1.98, 27.45], [-3.52, 5.98, 27.65], [-5.62, 5.97, 28.56], [-2.03, 5.93, 53.36], [-2.03, 2.05, 53.37], [-1.96, 0.01, 52.71], [-2.01, 3.99, 52.44], [-3.59, 0.01, 51.01], [-0.35, 7.97, 51.0], [-0.37, 3.98, 50.72], [-3.63, 3.99, 50.71], [-7.92, 1.93, 49.82], [-4.03, 1.93, 49.82], [-4.01, 6.06, 49.83], [-7.91, 6.04, 49.83], [-1.98, 5.78, 48.59], [-1.99, 2.2, 48.58], [-5.97, 2.26, 48.54], [-5.96, 5.71, 48.56], [-7.94, 7.96, 48.12], [-4.0, 7.96, 48.12], [-1.99, 7.97, 47.04], [-1.99, 3.99, 47.03], [-5.97, 7.97, 46.95], [-5.97, 3.99, 46.93], [-0.02, 3.99, 45.81], [-3.95, 3.99, 45.81], [-1.99, 1.74, 45.46], [-1.99, 6.24, 45.46], [-5.97, 6.24, 45.36], [-5.97, 1.74, 45.36], [-0.02, 2.03, 44.15], [-3.95, 2.03, 44.15], [-3.95, 5.95, 44.15], [-0.02, 5.95, 44.15], [-7.7, 7.97, 42.94], [-4.24, 7.97, 42.94], [-4.24, 3.99, 42.84], [-7.7, 3.99, 42.84], [-1.99, 5.96, 42.49], [-1.99, 2.02, 42.49], [-1.99, 7.97, 41.36], [-5.97, 7.97, 41.35], [-1.99, 3.99, 41.27], [-5.97, 3.99, 41.26], [-5.97, 6.01, 40.14], [-5.97, 1.97, 40.14], [-3.72, 7.97, 39.79], [-0.25, 7.97, 39.79], [-0.25, 3.99, 39.69], [-3.72, 3.99, 39.69], [-7.93, 1.97, 38.47], [-4.01, 1.97, 38.47], [-4.01, 6.01, 38.47], [-7.93, 6.01, 38.47], [-1.99, 5.72, 37.26], [-1.99, 2.26, 37.26], [-5.97, 2.26, 37.16], [-5.97, 5.72, 37.16], [-7.94, 7.97, 36.81], [-4.0, 7.97, 36.81], [-1.99, 7.97, 35.69], [-2.0, 3.99, 35.69], [-5.98, 7.95, 35.58], [-5.94, 4.0, 35.59], [-0.01, 3.84, 34.58], [-3.94, 3.95, 34.45], [-2.02, 1.66, 34.04], [-2.03, 6.24, 34.11], [-5.98, 6.17, 33.97], [-5.91, 1.75, 34.01], [-0.04, 2.02, 32.85], [-3.9, 2.02, 32.74], [-3.92, 5.93, 32.82], [-0.13, 5.96, 32.75], [-7.47, 0.05, 31.85], [-4.42, 7.93, 31.81], [-4.36, 4.01, 31.64], [-7.54, 3.91, 31.7], [-5.96, 7.87, 30.08], [-5.96, 4.06, 30.01], [-7.72, 6.0, 30.18], [-6.1, 1.97, 29.05]], "largest_force_eV_per_A": 0.012}, "notes_on_the_results": {"warnings": ["InGaP₂'s bare levels, and so the dipole, are those of its partly filled plane, and may be far from a real surface's. So may the line-up, where the crystals hardly bond.", "Zn₃P₂'s bare levels, and so the dipole, are those of its partly filled plane, and may be far from a real surface's. So may the line-up, where the crystals hardly bond.", "The joined cell has rearranged, moving an atom of Zn in Zn₃P₂ by 2.2 Å, and another search could end elsewhere.", "Alone, the slab of Zn₃P₂ has rearranged, moving an atom of Zn by 2.0 Å. Its bare levels are that slab's, and the work is measured against it."]}, "run_times": ["structure search with the learned potential PET-MAD and D3 (144 atoms): 594 s on 16 vCPUs (AMD EPYC).", "r²SCAN+rVV10 potentials and edges of a bulk crystal in our DFT code, 2 runs (4 to 40 atoms): 5 to 21 s each on 16 vCPUs (AMD EPYC).", "HSE06 band edges of a bulk crystal in our DFT code (4 atoms): 8 s on 16 vCPUs (AMD EPYC).", "HSE06 band edges of a bulk crystal in our DFT code (40 atoms): 12 s on 60 vCPUs (AMD EPYC).", "r²SCAN+rVV10 relaxation of a slab in our DFT code, 7 runs (64 to 144 atoms): 38 to 461 s each on 16 vCPUs (AMD EPYC, Intel Xeon).", "r²SCAN+rVV10 single point of a slab in our DFT code, 7 runs (64 to 144 atoms): 65 to 474 s each on 16 vCPUs (AMD EPYC, Intel Xeon)."]}